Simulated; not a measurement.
{"property": "energy of slip along a plane", "host": "MoSi2", "host_structure": "C11b", "slip": "slip by [1 0 0] on (0 1 3)", "series": ["The slip by [1 0 0] on (0 1 3) in C11b crystals", "Slip in C11b MoSi2"], "definition": "It's the generalised stacking-fault energy: the excess over the perfect crystal, for each unit of area, as the crystal above a plane slips on that below. Its highest value is the unstable fault energy, and isn't a dislocation's Peierls barrier. On the straight path the atoms and the cell relax only along the normal. Its second half mirrors its first. On the free path they also relax sideways, at right angles to the vector. No atom relaxes along the vector, and the plane keeps its smallest cell, so a lower route may exist. Where the plane has unlike gaps between its layers of atoms, the curve is for one of them, which the structure shows.", "method": "r²SCAN, with plane waves and PAW, in a leaning periodic cell of 33 atoms with no vacuum, and one slip plane in its 22 Å. The learned potential PET-MAD mapped 121 shifts, up to 1.1 Å to either side of the straight path. Its lowest route gave the free path's starts. The plane waves faded out smoothly about a cutoff of 450 eV, with Gaussian smearing of 0.2 eV, and energies are taken to zero width. It was relaxed on 10×5×1 k-points, and its energy is on 18×9×2. The DFT code's search for lower electronic states ran on each final structure, on the coarser mesh, and included magnetic ones. PBEsol, RPBE and LDA repeated the highest points as single points on r²SCAN's structures, at 300, 300 and 300 eV. The structures were scaled by 0.998 for PBEsol, 1.010 for RPBE and 0.993 for LDA, which brings the pure host to that functional's own volume. There is no spin–orbit coupling, and no vibration or temperature. Neighbours are listed out to 3.14 Å, or to 1.22 times the nearest one's distance if that is more.", "known_errors": "The energy of slip hasn't been checked against measurements. Cells half as long again moved six curves' tops by 0.3% on average. A search on a wider grid, with about four times the points, found no lower unbroken path for any of 20 curves drawn at random.", "geometry_r2SCAN": {"vector_in_the_printed_cells_ang": [-3.202, 0.0, 0.0], "its_length_ang": 3.202, "gap_between_the_atomic_planes_ang": 1.997}, "straight_path": {"highest_energy_mJ_per_m2": {"r2SCAN": 3156, "PBEsol": 3052, "RPBE": 2780, "LDA": 3084}, "agreement": "The methods agree on the sign. They span 376, or 12% of their mean size.", "its_share_of_the_vector": 0.5, "steepest_slope_r2SCAN_GPa": 29.7, "curve_r2SCAN": {"share_of_the_vector": [0.083, 0.167, 0.25, 0.333, 0.417, 0.5], "energy_mJ_per_m2": [275, 941, 1725, 2456, 2995, 3156], "restoring_stress_GPa": [19.4, 28.59, 29.0, 24.42, 13.23, 0.0], "expansion_along_the_normal_ang": [0.03, 0.09, 0.17, 0.25, 0.34, 0.39], "shortest_distance_across_the_plane_ang": ["Mo–Si 2.49", "Si–Si 2.43", "Si–Si 2.39", "Si–Si 2.38", "Si–Si 2.41", "Si–Si 2.44"]}, "at_the_highest_point_r2SCAN": {"on_the_coarser_mesh_mJ_per_m2": 3163, "nearest_inequivalent_atoms": [{"element": "Si", "height_ang": -3.22, "neighbours_ang": "2 Si at 2.530, 1 Si at 2.594, 2 Mo at 2.605, 3 Mo at 2.615, 2 Si at 2.628", "bader_charge_e": -0.06}, {"element": "Mo", "height_ang": -3.22, "neighbours_ang": "1 Si at 2.536, 4 Si at 2.605, 4 Si at 2.611, 1 Si at 2.622", "bader_charge_e": 0.2}, {"element": "Si", "height_ang": -3.17, "neighbours_ang": "1 Si at 2.554, 2 Mo at 2.582, 2 Mo at 2.605, 2 Si at 2.628, 1 Mo at 2.650, 2 Si at 2.658, 1 Si at 3.109", "bader_charge_e": -0.11}, {"element": "Si", "height_ang": -1.3, "neighbours_ang": "2 Si at 2.530, 2 Mo at 2.534, 2 Mo at 2.607, 2 Si at 2.629, 1 Si at 3.109", "bader_charge_e": -0.19}, {"element": "Si", "height_ang": -1.2, "neighbours_ang": "1 Si at 2.441, 1 Si at 2.554, 2 Mo at 2.605, 2 Mo at 2.613, 2 Si at 2.629", "bader_charge_e": -0.08}, {"element": "Mo", "height_ang": -1.19, "neighbours_ang": "1 Si at 2.533, 2 Si at 2.582, 4 Si at 2.606, 1 Si at 2.616", "bader_charge_e": 0.25}], "cell_ang": [[3.202, 0.0, 0.0], [1.601, 6.193, 0.0], [-1.601, -2.544, 22.625]], "atoms_ang": ["Si 3.202 5.764 0.977", "Mo 1.601 3.709 0.988", "Si 3.202 1.655 0.998", "Si 3.202 3.281 2.998", "Mo 1.601 1.226 3.007", "Si 1.601 5.364 3.026", "Si 0.000 0.798 5.021", "Mo 3.202 4.936 5.036", "Si 1.601 2.881 5.037", "Si 1.601 4.507 7.058", "Mo 3.202 2.452 7.054", "Si 1.601 0.398 7.105", "Si 1.601 2.024 9.074", "Mo 0.000 -0.031 9.084", "Si 3.202 4.107 8.976", "Si 0.000 -0.459 11.580", "Mo 3.202 3.679 11.472", "Si 1.601 1.624 11.482", "Si 1.601 3.250 13.451", "Mo 0.000 1.196 13.502", "Si 1.601 -0.859 13.498", "Si 1.601 0.767 15.519", "Mo 0.000 -1.288 15.521", "Si 3.202 2.850 15.536", "Si 1.601 -1.716 17.530", "Mo 1.601 2.422 17.549", "Si 0.000 0.367 17.558", "Si 0.000 1.993 19.558", "Mo 1.601 -0.061 19.569", "Si 0.000 -2.116 19.580", "Si 0.000 -0.490 21.578", "Mo 3.202 3.648 21.591", "Si 1.601 1.594 21.603"]}}, "free_path": "It leapt 1.0 Å sideways between two points, past a ridge that wasn't calculated, so it gives no barrier.", "perfect_crystal_r2SCAN": {"space_group": "I4/mmm (139)", "unstrained_cell_to_which_the_indices_refer": {"a_ang": 3.202, "b_ang": 3.202, "c_ang": 7.818, "alpha": 90.0, "beta": 90.0, "gamma": 90.0}, "bulk_modulus_at_fixed_shape_and_sites_GPa": 222, "atoms": [{"element": "Si", "neighbours_ang": "1 Si at 2.576, 4 Mo at 2.605, 1 Mo at 2.621, 4 Si at 2.628", "bader_charge_e": -0.08}, {"element": "Mo", "neighbours_ang": "8 Si at 2.605, 2 Si at 2.621", "bader_charge_e": 0.16}]}, "run_times": ["r²SCAN relaxation of the perfect crystal, in the DFT code (3 atoms): 56 s on 8 vCPUs (AMD EPYC).", "a search of paths of slip on the learned potential PET-MAD (18 atoms): 24 s on 16 vCPUs (Intel Xeon).", "r²SCAN single points of the perfect crystal, in the DFT code (33 atoms): 258 s on 8 vCPUs (AMD EPYC).", "r²SCAN relaxations and single points along a slip, in the DFT code, 19 runs (33 atoms): 102 to 257 s each on 16 vCPUs (AMD EPYC).", "PBEsol search for the perfect crystal's volume, in the DFT code (3 atoms): 12 s on 8 vCPUs (AMD EPYC).", "PBEsol single points on r²SCAN's structures, in the DFT code (33 atoms): 99 s on 16 vCPUs (AMD EPYC).", "RPBE search for the perfect crystal's volume, in the DFT code (3 atoms): 15 s on 8 vCPUs (AMD EPYC).", "RPBE single points on r²SCAN's structures, in the DFT code (33 atoms): 106 s on 16 vCPUs (AMD EPYC).", "LDA search for the perfect crystal's volume, in the DFT code (3 atoms): 12 s on 8 vCPUs (AMD EPYC).", "LDA single points on r²SCAN's structures, in the DFT code (33 atoms): 95 s on 16 vCPUs (AMD EPYC)."]}